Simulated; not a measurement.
{"material": "amorphous Si₉₁Mg₉ oxynitride with 36% N", "family": "silicate, aluminate and oxynitride glasses", "design": {"Al": 0, "Mg": 9, "Sr": 0, "La": 0, "Y": 0, "Sc": 0, "Ta": 0, "Ti": 0, "nitrogen": 36}, "nominal_atomic_percent": {"Si": 34.75, "Mg": 3.44, "O": 39.56, "N": 22.25}, "method": "One small cell of this glass, which a learned potential quenched from the melt. r²SCAN in the DFT code relaxed the atoms without spin, in a cell whose volume the potential had set, and HSE06 was run on the result. A gap lies between a cell's highest filled and lowest empty levels at Γ, so tail and defect states count. The formation energy is from the elements' crystals and O₂ and N₂ molecules, with no correction. The quench is many orders of magnitude faster than any real melt's, and the glass has no hydrogen or pores, so a deposited film may be denser or lighter. This composition may crystallise, unmix or lose nitrogen when it is really melted.", "check_against_measurements": "None of these values has been checked against measurements.", "atoms_in_the_cell": {"Mg": 3, "N": 18, "O": 32, "Si": 28}, "shows_crystalline_order": false, "formation_energy_ev_per_atom": -2.113, "r2scan_gap_ev": 3.881, "hse06_gap_ev": 4.839, "relaxation": {"converged": true, "steps": 6, "energy_change_ev": -0.122, "largest_force_left_ev_per_angstrom": 0.015}, "structure_from_the_learned_potential": {"cubic_cell_side_angstrom": 10.095, "positions_angstrom": {"Mg": [[4.761, 0.894, 6.997], [0.865, 4.717, 5.28], [7.967, 0.228, 5.878]], "N": [[6.001, 4.612, 9.678], [1.805, 4.648, 1.276], [2.0, 3.523, 3.59], [6.564, 7.653, 10.042], [8.301, 6.878, 2.475], [7.714, 6.549, 5.477], [2.035, 2.586, 6.281], [9.356, 1.512, 10.045], [3.126, 6.241, 3.4], [0.799, 0.862, 4.939], [9.66, 2.659, 2.612], [5.398, 7.204, 7.28], [3.924, 6.244, 9.979], [7.771, 1.365, 4.182], [5.615, 6.491, 2.201], [7.212, 2.665, 8.665], [9.223, 1.202, 7.208], [8.836, 7.537, 8.108]], "O": [[0.078, 6.078, 6.754], [7.631, 9.931, 8.863], [3.316, 8.802, 2.571], [9.071, 8.394, 0.522], [1.051, 7.47, 1.971], [1.72, 9.989, 9.805], [4.572, 2.922, 7.422], [7.272, 1.428, 1.596], [6.969, 9.085, 2.387], [7.872, 4.291, 3.868], [8.868, 4.948, 8.906], [1.599, 8.295, 4.442], [4.331, 4.293, 1.917], [5.305, 5.517, 4.914], [4.17, 8.83, 9.168], [8.183, 3.787, 0.974], [1.146, 6.161, 9.188], [6.212, 9.735, 6.331], [6.452, 4.65, 7.046], [2.842, 4.163, 8.714], [5.057, 7.951, 4.592], [9.707, 9.261, 3.055], [1.336, 2.246, 8.64], [1.59, 1.964, 1.189], [9.649, 3.133, 5.364], [3.583, 1.229, 8.591], [5.323, 0.596, 3.242], [9.403, 8.72, 5.639], [3.73, 9.454, 6.393], [3.017, 1.126, 3.591], [10.004, 5.887, 4.149], [3.975, 0.559, 1.006]], "Si": [[2.407, 5.302, 9.819], [6.906, 0.56, 2.936], [8.343, 1.32, 8.628], [5.034, 8.571, 6.139], [0.304, 1.878, 6.268], [2.241, 7.684, 3.077], [8.426, 5.859, 3.914], [4.812, 6.558, 3.757], [7.997, 8.414, 9.356], [5.847, 3.645, 8.164], [5.072, 5.373, 0.89], [9.582, 7.965, 2.022], [0.942, 1.349, 9.925], [2.901, 4.723, 2.624], [1.095, 3.229, 2.079], [2.802, 2.692, 7.943], [9.834, 6.141, 8.409], [7.661, 4.103, 9.607], [3.358, 0.026, 9.697], [0.388, 9.364, 4.503], [5.017, 7.415, 9.077], [3.91, 0.224, 2.598], [8.64, 2.83, 4.026], [6.854, 7.58, 1.746], [8.623, 2.253, 1.306], [2.116, 2.005, 4.571], [8.976, 7.278, 6.376], [6.204, 6.007, 6.213]]}}, "structure_relaxed_by_dft": {"cubic_cell_side_angstrom": 10.095, "positions_angstrom": {"Mg": [[4.774, 0.876, 7.008], [0.843, 4.695, 5.304], [7.961, 0.207, 5.868]], "N": [[6.012, 4.609, 9.711], [1.808, 4.658, 1.284], [1.997, 3.499, 3.572], [6.564, 7.672, 10.053], [8.32, 6.854, 2.441], [7.713, 6.559, 5.466], [2.014, 2.592, 6.271], [9.361, 1.524, 10.026], [3.141, 6.24, 3.401], [0.779, 0.863, 4.927], [9.654, 2.638, 2.617], [5.382, 7.228, 7.281], [3.933, 6.248, 9.998], [7.759, 1.357, 4.193], [5.633, 6.476, 2.221], [7.224, 2.679, 8.648], [9.215, 1.167, 7.201], [8.811, 7.534, 8.102]], "O": [[0.066, 6.058, 6.772], [7.617, 9.942, 8.861], [3.366, 8.772, 2.531], [9.079, 8.444, 0.521], [1.066, 7.46, 1.959], [1.72, 10.017, 9.789], [4.579, 2.941, 7.398], [7.294, 1.373, 1.59], [6.951, 9.06, 2.454], [7.884, 4.298, 3.862], [8.874, 4.959, 8.952], [1.64, 8.34, 4.406], [4.329, 4.287, 1.926], [5.296, 5.514, 4.943], [4.16, 8.837, 9.177], [8.16, 3.753, 0.984], [1.151, 6.16, 9.181], [6.208, 9.724, 6.331], [6.468, 4.688, 7.079], [2.851, 4.167, 8.721], [5.051, 7.958, 4.604], [9.712, 9.245, 3.041], [1.325, 2.267, 8.614], [1.585, 2.005, 1.153], [9.638, 3.128, 5.368], [3.586, 1.246, 8.588], [5.315, 0.615, 3.249], [9.429, 8.701, 5.626], [3.719, 9.471, 6.402], [2.988, 1.073, 3.587], [10.012, 5.901, 4.183], [3.964, 0.582, 1.0]], "Si": [[2.412, 5.31, 9.822], [6.898, 0.556, 2.938], [8.346, 1.323, 8.621], [5.012, 8.593, 6.145], [0.286, 1.857, 6.264], [2.262, 7.688, 3.051], [8.441, 5.86, 3.912], [4.826, 6.562, 3.777], [7.994, 8.431, 9.358], [5.843, 3.662, 8.167], [5.076, 5.367, 0.912], [9.597, 7.954, 2.008], [0.947, 1.371, 9.899], [2.9, 4.718, 2.625], [1.076, 3.236, 2.077], [2.804, 2.695, 7.941], [9.825, 6.149, 8.42], [7.664, 4.09, 9.618], [3.351, 0.041, 9.69], [0.39, 9.357, 4.48], [5.006, 7.427, 9.076], [3.915, 0.212, 2.582], [8.628, 2.823, 4.037], [6.856, 7.579, 1.756], [8.626, 2.227, 1.304], [2.099, 1.977, 4.551], [8.991, 7.265, 6.371], [6.208, 6.027, 6.228]]}}, "run_times": ["a learned potential's quench at 7 K/ps in LAMMPS, 4 melts to a run, 4 runs (396 to 403 atoms): 5,162 to 5,450 s each on 4 vCPUs (AMD EPYC).", "a learned potential's quench of 6 small cells in LAMMPS (81 atoms): 233 s on 4 vCPUs (AMD EPYC).", "r²SCAN relaxation, 6 runs (79 to 81 atoms): 23 to 66 s each on 16 vCPUs (AMD EPYC, Intel Xeon).", "r²SCAN single point, 6 runs (79 to 81 atoms): 8 to 22 s each on 16 vCPUs (AMD EPYC, Intel Xeon).", "HSE06 single point, 6 runs (79 to 81 atoms): 31 to 85 s each on 16 vCPUs (AMD EPYC, Intel Xeon)."]}